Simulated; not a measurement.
{"formula": "FrPH4", "space_group": "Cmcm", "property": "Bader charges", "method": {"name": "r²SCAN, with Bader's analysis of the density", "program": "our DFT code", "known_error": "In our tests on over 100 crystals, our DFT code's and VASP's mean charges of an element differed by 0.01 e in the median, and by about 0.3 e at most, in perchlorates, where our DFT code's match a calculation with all the electrons."}, "notes": ["Sites are numbered by element in the order of the structure's list, and are given only where an element's atoms differ by 0.05 e or more.", "A Bader charge is not an oxidation state: in a salt it's usually smaller, and in an alloy it also counts how the atoms share the space.", "Our own script averages the atoms' charges, and gives any maximum of the density on a bond between two like atoms of a non-metal or metalloid to those atoms.", "The values leave out spin–orbit coupling.", "The remaining notes are on the crystal's structure and ground state.", "Nearly all the compounds of Fr from which the hull is built are copies of like elements' compounds, so a missing competing phase is likelier than usual.", "The gap in r²SCAN is typically 20 to 30% too narrow, by our tests."], "values": {"mean_charges_e": {"Fr": 0.83, "P": 0.33, "H": -0.29}, "charges_of_unlike_sites_e": {"H1": -0.01, "H2": -0.57}, "mean_basin_volumes_Å3": {"Fr": 48.5, "P": 35.2, "H": 12.3}}, "structure": {"cell": {"a": 6.582, "b": 10.908, "c": 7.658}, "sites": [["Fr", "4c", 0, 0.1691, 0.25], ["P", "4c", 0, 0.8025, 0.25], ["H", "8f", 0, 0.469, 0.5207], ["H", "8g", 0.157, 0.8928, 0.25]], "relaxed_in": "r²SCAN", "starting_structure": "a guess, made by putting other elements into another crystal's structure, with its cell estimated from like compounds, by learned potentials and a fit to DFT's volumes"}, "ground_state": {"method": "r²SCAN", "program": "our DFT code", "energy_above_hull_meV_per_atom": 14, "magnetic_order": "none"}, "notes_on_the_results": {"notes": ["The basins leave out 3% of the cell, where the density is under 0.001 electrons per bohr³."]}, "run_times": {"this_property": ["Our DFT code, r²SCAN single point with Bader charges (12 atoms, 144 k-points): 19 s on 4 vCPUs (Intel Xeon)."]}}